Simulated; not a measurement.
{"subject": "Segregation of C to the Σ3 (111)[1-10] symmetric tilt boundary of Rh (fcc)", "series": ["Guests at the Σ3 (111)[1-10] symmetric tilt boundary of Rh (fcc), in which the guest changes", "C at the grain boundaries of Rh (fcc), in which the boundary changes", "C at the Σ3 (111)[1-10] symmetric tilt boundary of fcc metals, in which the host changes"], "method": "Plane-wave PAW r²SCAN, at a cutoff of 450 eV, with no spin–orbit coupling, zero-point energy or entropy. The periodic cell has 144 sites and one guest for every 0.75 nm² of the boundary, 9.3 Å from its images. Its size is fixed, and its second boundary, whose atoms are held, is 13.2 Å away. The learned potential PET-MAD proposed forms at the boundary from 33 starts. r²SCAN relaxed 6 of those forms, mostly the likeliest to be lowest. The perfect crystal, in a cell of 108 sites, was searched likewise. The starts had the guest both on sites and in holes, and an atom that it replaces goes to the perfect crystal. A guest beside a vacancy wasn't tried, and a large one may lie lower there. Relaxations ran to 0.015 eV/Å, looser than the program's default, on 6 k-points with a Gaussian smearing of 0.25 eV. Each energy is a single point on 30 k-points, at a smearing of 0.15 eV, with a search for lower electronic states, extrapolated to no smearing. In those the program solves a few k-points and interpolates to the rest, which isn't its default, and the search's trials take a coarser mesh. The other cells' meshes are about as dense. The other methods are such single points on r²SCAN's lowest structures, scaled to their own volume of Rh: PBEsol (390 eV, lengths × 0.9943) and RPBE (390 eV, lengths × 1.0142). Neighbours are an element's atoms up to 1.25 times as far as its nearest. A segregation energy is a form's energy less that of the guest's lowest form in the perfect crystal, so a negative one means that the boundary binds it. Whether the guest would dissolve or precipitate isn't tested.", "known_errors": "In our tests on 14 cases in metals, twice the area moved the lowest segregation energy by 0.04 eV on average (6% of the mean size, and at most 0.20 eV), and the change in the work of separation by 0.05 eV on average (5% of the mean size, and at most 0.39 eV). Harder searches on other potentials found a form over 0.05 eV lower, in the bulk or at the boundary, in none of 40 random cases, and on the faces in 1 of 40.", "lab_check": "This sort missed its lab check, of segregation energies in metals. Differences between guests' enthalpies in one metal were off by 0.43 eV, or 139% of their measured size. The median of three of our higher-energy boundaries stood for a polycrystal. Ours is the lowest site's energy at 0 K, while a measurement is made hot, and averages over many sites.", "clean_boundary": {"method": "r²SCAN", "crystal": "fcc", "sigma": 3, "disorientation_deg": 60.0, "energy_J_m2": 0.133, "excess_volume_A": 0.0, "work_of_separation_J_m2": 4.39, "roomiest_hole_radius_A": 1.9, "roomiest_hole_radius_in_the_bulk_A": 1.9, "repeat_in_coincidence_cells": 1, "found_by": "A search of 3,485 trials on interatomic potentials, ranked by the learned PET-MAD, varied the grains' slide, the boundary's number of atoms and its repeat, at the crystal's composition. r²SCAN relaxed the lowest candidates, and this is the lowest of those that ended soundly, or the simplest that ties with it."}, "in_the_perfect_crystal": [{"form": "interstitial", "r²SCAN": {"nearest_site_of_the_clean_cell_A": 1.9, "guest_to_neighbours_A": {"Rh": [2.0, 2.0, 2.0, 2.0, 2.0, 2.0]}, "guest_Voronoi_volume_A3": 8.0, "largest_move_of_the_host_A": 0.1, "guest_Bader_charge_e": -0.59}}, {"form": "off its site, with one Rh site left empty 1.9 Å away", "r²SCAN": {"site_without_the_guest": {"neighbours": "12 Rh at a mean 2.69 Å", "Voronoi_volume_A3": 13.7}, "guest_off_that_site_A": 1.86, "guest_to_neighbours_A": {"Rh": [1.96, 1.96, 1.96, 1.96, 2.0]}, "guest_Voronoi_volume_A3": 10.8, "largest_move_of_the_host_A": 0.08, "guest_Bader_charge_e": -0.52, "above_the_lowest_eV": 1.32}}], "at_the_boundary": [{"form": "interstitial, 3.3 Å from the plane", "such_places_per_nm2": 31.98, "r²SCAN": {"nearest_site_of_the_clean_cell_A": 1.89, "guest_to_neighbours_A": {"Rh": [1.99, 1.99, 1.99, 2.0, 2.0, 2.0]}, "guest_Voronoi_volume_A3": 8.0, "largest_move_of_the_host_A": 0.11, "guest_Bader_charge_e": -0.59, "segregation_energy_eV": 0.0}}, {"form": "interstitial, 1.1 Å from the plane", "such_places_per_nm2": 31.98, "r²SCAN": {"nearest_site_of_the_clean_cell_A": 1.87, "guest_to_neighbours_A": {"Rh": [1.98, 1.98, 1.98, 2.01, 2.01, 2.01]}, "guest_Voronoi_volume_A3": 8.0, "largest_move_of_the_host_A": 0.11, "guest_Bader_charge_e": -0.59, "segregation_energy_eV": 0.14}}, {"form": "interstitial, 0.7 Å from the plane", "such_places_per_nm2": 31.98, "r²SCAN": {"nearest_site_of_the_clean_cell_A": 1.54, "guest_to_neighbours_A": {"Rh": [1.83, 1.87, 1.88, 1.88]}, "guest_Voronoi_volume_A3": 9.6, "largest_move_of_the_host_A": 0.29, "guest_Bader_charge_e": -0.4, "segregation_energy_eV": 0.93}}, {"form": "off its site, 3.3 Å from the plane, with one Rh site left empty 1.9 Å away", "such_places_per_nm2": 31.98, "r²SCAN": {"site_without_the_guest": {"neighbours": "12 Rh at a mean 2.69 Å", "Voronoi_volume_A3": 13.7}, "guest_off_that_site_A": 1.86, "guest_to_neighbours_A": {"Rh": [1.96, 1.96, 1.96, 1.97, 2.0]}, "guest_Voronoi_volume_A3": 10.8, "largest_move_of_the_host_A": 0.08, "guest_Bader_charge_e": -0.52, "segregation_energy_eV": 1.19}}, {"form": "interstitial, 1.6 Å from the plane", "such_places_per_nm2": 31.98, "r²SCAN": {"nearest_site_of_the_clean_cell_A": 1.59, "guest_to_neighbours_A": {"Rh": [1.85, 1.86, 1.86, 1.86]}, "guest_Voronoi_volume_A3": 9.7, "largest_move_of_the_host_A": 0.26, "guest_Bader_charge_e": -0.39, "segregation_energy_eV": 1.23}}, {"form": "interstitial, 2.8 Å from the plane", "such_places_per_nm2": 31.98, "r²SCAN": {"nearest_site_of_the_clean_cell_A": 1.61, "guest_to_neighbours_A": {"Rh": [1.85, 1.86, 1.86, 1.86]}, "guest_Voronoi_volume_A3": 9.7, "largest_move_of_the_host_A": 0.24, "guest_Bader_charge_e": -0.4, "segregation_energy_eV": 1.24}}], "lowest_form": {"segregation_energy_eV": {"r²SCAN": 0.0, "PBEsol": 0.0, "RPBE": 0.0}, "agreement": "In r²SCAN, PBEsol and RPBE the value is within 0.05 eV of zero."}, "cohesion": {"method": "The cell is parted at the weakest cut that was found for the clean boundary (others may be as weak) by 13 Å of vacuum, with a dipole correction, and relaxed. The change in the work of separation is the guest's energy on the faces less that in its lowest form at the boundary (Rice and Wang's measure), so a positive one strengthens it and a negative one embrittles it. This is ideal brittle parting, with no plasticity, and it matters only as far as the guest gathers there. r²SCAN relaxed 3 of the potential's forms on the faces.", "lab_check": "This sort passed its lab check, of the sign of a guest's effect on cohesion in metals. Most of those measurements are loose, and the size of the change is unchecked.", "doubts": ["Some of these results are doubtful; see the notes after them."], "with_the_guest_in_its_lowest_form_on_or_just_under_either_face": {"form": "added, 1.0 Å beyond the outermost plane of a face", "r²SCAN": {"guest_to_neighbours_A": {"Rh": [1.88, 1.88, 1.88]}, "largest_move_of_the_host_A": 0.11, "guest_Bader_charge_e": -0.42, "change_in_work_function_eV": 0.16, "segregation_energy_eV": -0.75}, "change_in_work_of_separation_eV_per_guest": {"r²SCAN": -0.75, "PBEsol": -0.65, "RPBE": -0.63}, "at_this_coverage": {"r²SCAN": {"J_m2": -0.16, "percent_of_the_clean_work": -3.6}}, "agreement": "The methods agree on the sign. In r²SCAN, PBEsol and RPBE it lowers the work of separation of the boundary. They span 0.12 eV, or 16% of the largest."}, "with_the_guest_left_where_that_cut_finds_it": {"form": "added, 0.9 Å beneath the outermost plane of a face", "r²SCAN": {"guest_to_neighbours_A": {"Rh": [1.96, 1.96, 1.96, 2.06, 2.06, 2.06]}, "guest_Voronoi_volume_A3": 8.1, "largest_move_of_the_host_A": 0.2, "guest_Bader_charge_e": -0.56, "change_in_work_function_eV": 0.02, "segregation_energy_eV": -0.37}, "change_in_work_of_separation_eV_per_guest": {"r²SCAN": -0.37, "PBEsol": -0.35, "RPBE": -0.28}, "at_this_coverage": {"r²SCAN": {"J_m2": -0.08, "percent_of_the_clean_work": -1.8}}, "agreement": "The methods agree on the sign. In r²SCAN, PBEsol and RPBE it lowers the work of this parting, which isn't the easiest. They span 0.09 eV, or 24% of the largest."}, "notes_on_the_results": {"doubts": ["In r²SCAN, on the faces, the cell without the guest is magnetic, which may be an artefact."]}}, "structure": {"about": "The lowest form at the boundary, relaxed in r²SCAN, in Å, from the guest outwards. The boundary is normal to z.", "cell": [[8.062, 4.655, 0.0], [-8.062, 4.655, 0.0], [0.0, 0.0, 26.337]], "atoms": "C 0.00 0.00 0.00; Rh 0.00 -1.63 1.15; Rh -1.41 0.82 1.15; Rh 1.41 0.81 1.15; Rh 0.00 1.63 -1.16; Rh -1.41 -0.81 -1.16; Rh 1.41 -0.81 -1.16; Rh -2.72 -1.57 1.11; Rh 2.72 -1.57 1.11; Rh 0.00 3.14 1.11; Rh 2.72 1.57 -1.12; Rh -2.72 1.57 -1.12; Rh 0.00 -3.14 -1.12; Rh 0.00 0.00 3.35; Rh 0.00 0.00 -3.36; Rh -4.04 0.77 1.09; Rh 4.04 0.77 1.09; Rh 4.04 -0.77 -1.10; Rh -4.04 -0.77 -1.10; Rh 1.35 2.32 -3.32; Rh 1.35 -2.33 3.32; Rh -1.35 -2.33 3.31; Rh 2.69 -0.01 3.32; Rh -2.69 -0.01 3.31; Rh 2.69 0.01 -3.32; Rh -1.34 2.33 3.32; Rh 1.34 2.34 3.32; Rh -1.35 2.33 -3.32; Rh 1.34 -2.34 -3.32; Rh -2.69 0.01 -3.32; Rh -1.34 -2.34 -3.32; Rh 5.38 -1.54 1.09; Rh -5.38 -1.54 1.09; Rh 5.38 1.54 -1.10; Rh -5.38 1.54 -1.10; Rh 0.00 4.65 -3.31; Rh 4.03 2.33 3.31; Rh 0.00 -4.65 3.31; Rh -4.03 2.33 3.31; Rh 4.02 -2.33 -3.31; Rh -4.03 -2.33 -3.31; Rh 1.35 0.77 -5.51; Rh 0.00 -1.55 5.51; Rh -1.35 0.78 5.51; Rh -1.35 0.77 -5.51; Rh 1.35 0.78 5.51; Rh 0.00 -1.56 -5.51; Rh 5.37 0.00 3.31; Rh -5.38 0.00 3.31; Rh 5.37 0.00 -3.31; Rh -5.38 0.00 -3.31; Rh 0.00 3.10 -5.51; Rh 2.69 -1.56 -5.51; Rh -2.69 -1.56 -5.51; Rh -2.69 -1.55 5.51; Rh 2.69 -1.55 5.51; Rh 0.00 3.11 5.51; Rh 6.71 0.78 1.09; Rh -6.71 0.77 1.09; Rh 6.71 -0.77 -1.10; Rh -6.71 -0.77 -1.10; Rh 2.69 3.10 -5.50; Rh -1.34 -3.88 5.50; Rh -4.03 0.78 5.50; Rh 4.03 0.77 -5.50; Rh -2.69 3.10 -5.50; Rh 4.03 0.78 5.50; Rh -4.04 0.77 -5.50; Rh 0.00 1.55 -7.69; Rh 1.34 -0.78 -7.69; Rh -1.35 -0.78 -7.69; Rh -1.34 -0.78 7.69; Rh -5.37 -1.55 5.50; Rh 0.00 1.55 7.69; Rh 1.35 -0.78 7.69; Rh 5.38 -1.55 5.50; Rh 2.69 1.55 -7.69; Rh -2.69 1.55 -7.69; Rh -2.69 1.55 7.69; Rh 2.69 1.55 7.69; Rh 0.00 -3.10 7.69; Rh 0.00 -3.11 -7.69; Rh 1.34 3.87 -7.69; Rh -1.35 3.87 -7.69; Rh 4.03 -0.78 -7.69; Rh 6.72 0.77 -5.50; Rh -6.72 0.78 5.50; Rh -4.03 -0.78 -7.69; Rh -4.03 -0.78 7.69; Rh 4.03 -0.78 7.69; Rh -6.72 0.77 -5.50; Rh 5.37 1.55 -7.69; Rh -5.37 1.55 7.69; Rh 5.37 1.55 7.69; Rh -5.38 1.55 -7.69; Rh 0.00 0.00 9.88; Rh 0.00 -0.01 -9.88; Rh -6.72 -0.77 7.69; Rh -1.34 2.33 9.88; Rh 1.34 2.33 9.88; Rh 2.69 0.00 9.88; Rh -2.69 0.00 9.88; Rh 1.34 -2.33 9.88; Rh -1.34 -2.33 9.88; Rh 6.72 -0.77 7.69; Rh 1.34 2.32 -9.88; Rh -1.35 2.32 -9.88; Rh 2.68 -0.01 -9.88; Rh -2.69 -0.01 -9.88; Rh 1.34 -2.33 -9.88; Rh -1.35 -2.33 -9.88; Rh 0.00 4.65 -9.88; Rh 4.03 2.32 -9.88; Rh 0.00 4.65 9.88; Rh -4.03 2.33 9.88; Rh 4.03 2.33 9.88; Rh -4.03 2.32 -9.88; Rh -5.37 0.00 9.88; Rh 5.38 0.00 9.88; Rh 5.37 -0.01 -9.88; Rh -5.38 -0.01 -9.88; Rh 1.34 0.77 12.07; Rh -1.34 0.77 12.07; Rh 0.00 -1.55 12.07; Rh 0.00 1.55 -12.08; Rh 1.34 -0.78 -12.08; Rh -1.35 -0.78 -12.08; Rh 0.00 3.10 12.07; Rh 2.69 -1.55 12.07; Rh -2.69 -1.55 12.07; Rh 2.68 1.55 -12.08; Rh -2.69 1.55 -12.08; Rh 0.00 -3.11 -12.08; Rh 2.69 3.10 12.07; Rh -2.69 3.10 12.07; Rh 4.03 0.77 12.07; Rh -4.03 0.77 12.07; Rh 1.34 3.87 -12.08; Rh -1.35 3.87 -12.08; Rh 4.03 -0.78 -12.08; Rh -4.03 -0.78 -12.08; Rh 5.37 1.55 -12.08; Rh -5.38 1.55 -12.08; Rh 6.72 0.77 12.07; Rh -6.72 0.77 12.07"}, "run_times": ["relaxations with the learned potential PET-MAD, which propose the guest's sites, 3 runs (108 to 144 atoms): 63 to 139 s each on 16 vCPUs (AMD EPYC, Intel Xeon).", "r²SCAN relaxation, 11 runs (108 to 145 atoms): 100 to 770 s each on 8 vCPUs (AMD EPYC, Intel Xeon).", "r²SCAN single point, with a search for lower electronic states, in the DFT code, 6 runs (108 to 145 atoms): 33 to 165 s each on one H200.", "PBEsol stresses of the perfect crystal, for its lattice, in the DFT code (1 atoms): 6 s on 16 vCPUs (AMD EPYC).", "PBEsol single point, with a search for lower electronic states, in the DFT code (109 atoms): 24 s on one H100.", "PBEsol single point, with a search for lower electronic states, in the DFT code, 4 runs (108 to 145 atoms): 22 to 51 s each on one H200.", "RPBE stresses of the perfect crystal, for its lattice, in the DFT code (1 atoms): 5 s on 16 vCPUs (AMD EPYC).", "RPBE single point, with a search for lower electronic states, in the DFT code, 5 runs (108 to 145 atoms): 19 to 50 s each on one H200.", "r²SCAN single point, with a search for lower electronic states, in the DFT code (144 atoms): 61 s on one H100.", "r²SCAN single point, with a search for lower electronic states, in the DFT code, 6 runs (144 to 145 atoms): 1,260 to 1,533 s each on 16 vCPUs (AMD EPYC, Intel Xeon).", "PBEsol single point, with a search for lower electronic states, in the DFT code, 2 runs (144 to 145 atoms): 661 to 897 s each on 16 vCPUs (AMD EPYC).", "RPBE single point, with a search for lower electronic states, in the DFT code, 2 runs (144 to 145 atoms): 848 to 902 s each on 16 vCPUs (AMD EPYC, Intel Xeon).", "r²SCAN relaxation (144 atoms): 736 s on 16 vCPUs (AMD EPYC).", "r²SCAN relaxation, 4 runs (144 to 145 atoms): 32 to 49 s each on one H200."]}